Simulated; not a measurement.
{"property": "segregation of a dopant, solute or vacancy to a planar fault", "host": "AlAs", "host_structure": "zinc-blende", "fault": "intrinsic stacking fault on (1 1 1)", "guest": "Si on a site of Al, at a charge of +1", "series": ["Guests on sites of Al at the intrinsic stacking fault on (1 1 1) in zinc-blende AlAs"], "definition": "A segregation energy is that of the cell with the guest at a site, less that with it at the reference, 12.7 Å from the fault's middle. A negative one means that the fault binds the guest. The cell has a uniform background of opposite charge, and no free carriers. The record is for this charge alone, which needn't be the stable one. The fault is polar: in r²SCAN an electron's potential energy steps by +0.049 eV across it, as the height rises towards the cation face. So a positive guest lies 0.049 eV higher anywhere below the fault, until free carriers screen the step. Its energies are shifted to count from the crystal on the other side, with the repeated cell's own field taken out. Every method takes r²SCAN's step, so they agree more than they otherwise would.", "method": "r²SCAN, with plane waves and PAW, in a fixed periodic cell of 192 sites, in which the faults lie 26 Å apart and the guest 13.9 Å from its images. The learned potential PET-MAD, which knows no charge, relaxed 20 starts, with the guest or its neighbours pushed off each site. r²SCAN relaxed every atom, from each ideal site, shaken and without symmetry. The plane waves faded out smoothly about a cutoff of 390 eV, with Gaussian smearing of 0.01 eV, and energies are taken to zero width. The k-mesh was 2×2×1, shifted off Γ. The DFT code's search for lower electronic states ran on each final structure, and included magnetic ones. HSE06 and PBEsol repeated the main sites as single points on r²SCAN's structures, at 300 and 300 eV. The structures were scaled by 0.999 for PBEsol, which brings the pure host to that functional's own volume. There is no spin–orbit coupling, and no vibration or temperature. Neighbours are listed out to 3.00 Å, or to 1.22 times the nearest one's distance if that is more.", "known_errors": "No segregation energy has been checked against a measurement. Wider or longer cells moved ten guests' energies by 0.003 eV (3%) on average, and at most by 0.019. A search with about three times the starts, and harder shakes, changed one of 32 cases drawn at random by over 0.01 eV: an interstitial H, by 0.08. None of those guests had a lone pair.", "segregation_energy_on_the_site_nearest_the_fault's_middle_eV": {"r2SCAN": 0.038, "HSE06": 0.039, "PBEsol": 0.037}, "agreement": "The methods agree on the sign. They span 0.002, or 5% of their mean size.", "lowest_site_near_the_fault": {"height_ang": 3.7, "segregation_energy_eV": {"r2SCAN": 0.007, "HSE06": 0.006, "PBEsol": 0.006}}, "sites": [{"height_ang": 0.41, "segregation_energy_eV": {"r2SCAN": 0.038, "HSE06": 0.039, "PBEsol": 0.037}, "r2SCAN": {"without_the_guest": {"stacking": "hexagonal", "neighbours_ang": "3 As at 2.461, 1 As at 2.467", "bader_charge_e": 2.11}, "neighbours_ang": "3 As at 2.394, 1 As at 2.402", "move_off_the_site_ang": 0.0, "bader_charge_e": 1.21, "gap_on_a_mesh_that_misses_the_band_edges_eV": 1.94}}, {"height_ang": -2.88, "segregation_energy_eV": {"r2SCAN": 0.058, "HSE06": 0.06, "PBEsol": 0.057}, "r2SCAN": {"without_the_guest": {"stacking": "hexagonal", "neighbours_ang": "3 As at 2.461, 1 As at 2.467", "bader_charge_e": 2.11}, "neighbours_ang": "3 As at 2.397, 1 As at 2.404", "move_off_the_site_ang": 0.0, "bader_charge_e": 1.19, "gap_on_a_mesh_that_misses_the_band_edges_eV": 2.03}}, {"height_ang": 3.7, "segregation_energy_eV": {"r2SCAN": 0.007, "HSE06": 0.006, "PBEsol": 0.006}, "r2SCAN": {"without_the_guest": {"stacking": "cubic", "neighbours_ang": "4 As at 2.459", "bader_charge_e": 2.11}, "neighbours_ang": "4 As at 2.393", "move_off_the_site_ang": 0.01, "bader_charge_e": 1.23, "gap_on_a_mesh_that_misses_the_band_edges_eV": 2.02}}, {"height_ang": 10.25, "segregation_energy_eV": {"r2SCAN": 0.0}, "r2SCAN": {"without_the_guest": {"stacking": "cubic", "neighbours_ang": "4 As at 2.459", "bader_charge_e": 2.11}, "neighbours_ang": "4 As at 2.395", "move_off_the_site_ang": 0.0, "bader_charge_e": 1.21, "gap_on_a_mesh_that_misses_the_band_edges_eV": 1.95}}, {"height_ang": -12.72, "role": "the reference", "stands_at_eV": 0.049, "r2SCAN": {"without_the_guest": {"stacking": "cubic", "neighbours_ang": "4 As at 2.459", "bader_charge_e": 2.11}, "neighbours_ang": "4 As at 2.395", "move_off_the_site_ang": 0.0, "bader_charge_e": 1.21, "gap_on_a_mesh_that_misses_the_band_edges_eV": 1.93}}], "clean_fault_r2SCAN": {"energy_mJ_per_m2": 27.0, "expansion_along_the_normal_ang": 0.024, "volume_for_each_site_ang3": 22.91}, "perfect_crystal_r2SCAN": {"space_group": "F-43m (216)", "unstrained_cell_to_which_the_indices_refer": {"a_ang": 5.679, "b_ang": 5.679, "c_ang": 5.679, "alpha": 90.0, "beta": 90.0, "gamma": 90.0}, "bulk_modulus_at_fixed_shape_and_sites_GPa": 76, "unstrained_gap_eV": 1.81}, "structures_r2SCAN": {"about": "The atoms are those nearest the guest, in Å from it, with z along the fault's normal.", "cell_ang": [[12.047, -6.955, 0.0], [0.0, 13.91, 0.0], [0.0, 0.0, 26.253]], "at_a_height_of_0.41_ang": ["Si 0.000 0.000 0.000", "As -1.952 -1.128 -0.805", "As 0.000 2.255 -0.805", "As 1.953 -1.128 -0.805", "As 0.000 0.000 2.402", "Al 2.035 3.463 0.021", "Al 4.016 0.031 0.021", "Al -4.016 0.031 0.021", "Al -1.981 -3.494 0.021", "Al 1.981 -3.494 0.022", "Al -2.035 3.463 0.021", "Al -2.030 -1.172 3.270", "Al 0.000 2.344 3.270", "Al 2.030 -1.172 3.270", "Al -1.992 -1.150 -3.315", "Al 0.000 2.300 -3.315", "Al 1.992 -1.150 -3.315", "As 0.000 0.000 -4.144"], "at_the_reference": ["Si 0.000 0.000 0.000", "As -0.001 0.000 2.393", "As 1.955 1.130 -0.800", "As 0.000 -2.258 -0.800", "As -1.956 1.129 -0.800", "Al 4.017 -0.029 0.019", "Al 2.033 -3.465 0.019", "Al 1.983 3.494 0.019", "Al -2.034 -3.465 0.019", "Al 2.030 -1.172 3.263", "Al -4.018 -0.029 0.019", "Al -1.984 3.494 0.019", "Al 1.984 1.146 -3.302", "Al -2.031 -1.172 3.263", "Al 0.000 -2.291 -3.302", "Al 0.000 2.345 3.263", "Al -1.985 1.146 -3.302"]}, "run_times": ["r²SCAN relaxation of the perfect crystal, in the DFT code (2 atoms): 7 s on 8 vCPUs (AMD EPYC).", "r²SCAN relaxation of a fault, with single points of it and of the perfect crystal, in the DFT code, 2 runs (16 to 28 atoms): 43 to 103 s each on 16 vCPUs (AMD EPYC).", "a search of a guest's sites and forms on the learned potential PET-MAD (192 atoms): 106 s on 16 vCPUs (AMD EPYC).", "r²SCAN runs of the wide cell without a guest, in the DFT code, 2 runs (192 atoms): 25 to 117 s each on 16 vCPUs (AMD EPYC).", "r²SCAN relaxation and single point of a guest at one site, in the DFT code, 5 runs (192 atoms): 427 to 864 s each on 16 vCPUs (AMD EPYC, Intel Xeon).", "HSE06 single points on r²SCAN's structures, in the DFT code (192 atoms): 68 s on one H100.", "PBEsol search for the perfect crystal's volume, in the DFT code (2 atoms): 4 s on 8 vCPUs (AMD EPYC).", "PBEsol single points on r²SCAN's structures, in the DFT code, 4 runs (192 atoms): 134 to 283 s each on 16 vCPUs (AMD EPYC, Intel Xeon)."]}